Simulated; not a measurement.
{"formula": "Ag5Sn2Te7", "space_group": "C2", "property": "plasma frequency and Fermi velocity", "method": {"name": "r²SCAN+rVV10", "program": "The DFT code and BoltzTraP2 26.3.1", "known_error": "In our tests on 28 metals, its plasma frequencies missed the measured ones by 13% in the median and were mostly too high, most of all in the magnets Fe and FeSn, at 1.7 and 2.6 times the measured."}, "notes": ["BoltzTraP2 interpolated the bands from 396 irreducible k-points. The sums over the Fermi surface are at 300 K, without spin–orbit coupling. The plasma frequency is Drude's, unscreened. All electrons are taken to have one mean free path λ, which isn't calculated. Correlations that make electrons heavier are left out."], "structure": {"cell": {"a": 14.2, "b": 6.446, "c": 10.03, "beta": 98.82}, "sites": [["Ag", "2a", 0, 0, 0], ["Ag", "4c", 0.1424, 0.0213, 0.4331], ["Ag", "4c", 0.2098, 0.513, 0.1415], ["Sn", "4c", 0.074, 0.498, 0.7203], ["Te", "2b", 0, 0.7613, 0.5], ["Te", "4c", 0.0724, 0.2554, 0.2124], ["Te", "4c", 0.1459, 0.7662, 0.9269], ["Te", "4c", 0.2204, 0.2649, 0.6444]], "relaxed_in": "r²SCAN+rVV10", "starting_structure": "a guess, made by putting other elements into another crystal's structure, and relaxing or resizing it with learned potentials"}, "values": {"plasma_frequency_eV": 1.89, "rms_fermi_velocity_1e5_m_per_s": 3.47, "resistivity_times_mean_free_path_1e-16_ohm_m2": 51.5, "lowest_plasma_frequency_eV": 1.56, "highest_plasma_frequency_eV": 2.07, "resistivity_times_mean_free_path_along_best_axis_1e-16_ohm_m2": 42.8, "resistivity_times_mean_free_path_along_worst_axis_1e-16_ohm_m2": 69.5}, "ground_state": {"method": "r²SCAN+rVV10", "program": "dft", "energy_above_hull_meV_per_atom": 38, "magnetic_order": "none"}, "notes_on_the_results": {"notes": ["The plasma frequency is 2.07 eV along b, 1.99 at 2° from [101] and 1.56 at 17° from [10−1], with a root mean square of 1.89. On their own k-mesh, these sums have 0.37 states per eV and atom at the Fermi level.", "The resistivity times λ is 42.8 × 10⁻¹⁶ Ω m² along b, 48.8 along [101] and 69.5 at 21° from [10−1], with a harmonic mean of 51.5."]}, "run_times": {"this_property": ["r²SCAN+rVV10 single point with band energies, 5 runs (14 atoms, 108 k-points): from 27 s (bands at 57 k-points) to 1.7 min (bands at 396 k-points) on 16 vCPUs (AMD EPYC), summing to 5.8 min.", "BoltzTraP2, band interpolation and Boltzmann transport, 3 runs (14 atoms): from 2 s (3 bands, 57 irreducible k-points) to 2 s (4 bands, 396 irreducible k-points) on 4 vCPUs (Intel Xeon), summing to 6 s.", "Together these used 92 vCPU-minutes."]}}